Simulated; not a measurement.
{"series": "Ordered monolayers: R = undec-10-enyl; bare α-Al₂O₃(0001); 5.11 molecules per nm²", "what_changes": "the head", "about": "These values are gathered from the members' own records, and the series may have further members that aren't given here. A pair of members is compared in the methods that have both. The methods disagree on it if two put it in opposite orders, each by more than any stated margin, and it's otherwise too close to tell if one is within that margin. Signs are counted likewise. A percentage is null where the mean size is within the margin. Agreement between methods doesn't show that they're right.", "quantities": [{"quantity": "the energy of the equation, per molecule, in eV", "methods_and_checks": ["Plane-wave PAW DFT in VASP 6.6.1, at 0 K with no vibrations. rev-vdW-DF2 relaxed the structures, and r²SCAN+rVV10, optB88-vdW and BEEF-vdW are single points on those. These calculations missed our marks against measured monolayers, as their changes of work function are off by 69 to 87%, mostly too negative, and their energies are unchecked. A second, harder search of 55 random layers found a packing over 0.1 eV lower for 3 of them, by up to 0.3 eV (16%). It moved their changes of work function, which depend strongly on the packing, by about 0.14 eV (12%) on average, and by up to 1.6 eV."], "members": [{"member": "R–COOH → RCOO* + H*", "rev-vdW-DF2": -2.95, "r²SCAN+rVV10": -3.09, "optB88-vdW": -3.46, "BEEF-vdW": -2.51}, {"member": "R–PO(OH)₂ → RPO₃H* + H*", "note": "Protons moved as it relaxed. In each cell the molecules have given 2 to the face, where by the equation they give 1. The values are of the relaxed structure. One of the face's Al has moved by 1.9 Å under the layer, and the values include that change of the face.", "rev-vdW-DF2": -4.18, "r²SCAN+rVV10": -4.54, "optB88-vdW": -4.74, "BEEF-vdW": -3.36}, {"member": "R–SH → RS* + H*", "rev-vdW-DF2": -2.22, "r²SCAN+rVV10": -2.28, "optB88-vdW": -2.65, "BEEF-vdW": -1.84}], "agreement": {"margin": 0.1, "all methods": {"on_each_member's_sign": {"agree": 3, "disagree": 0}, "on_each_pair's_order": {"agree": 3, "disagree": 0}}, "r²SCAN+rVV10 against rev-vdW-DF2": {"on_each_member's_sign": {"agree": 3, "disagree": 0}, "on_each_pair's_order": {"agree": 3, "disagree": 0}, "mean_difference": -0.187, "mean_absolute_difference_as_percent_of_the_mean_size": 6.0, "mean_absolute_difference_in_changes_between_members_as_percent_of_their_mean_size": 15.3}, "optB88-vdW against rev-vdW-DF2": {"on_each_member's_sign": {"agree": 3, "disagree": 0}, "on_each_pair's_order": {"agree": 3, "disagree": 0}, "mean_difference": -0.5, "mean_absolute_difference_as_percent_of_the_mean_size": 16.0, "mean_absolute_difference_in_changes_between_members_as_percent_of_their_mean_size": 6.6}, "BEEF-vdW against rev-vdW-DF2": {"on_each_member's_sign": {"agree": 3, "disagree": 0}, "on_each_pair's_order": {"agree": 3, "disagree": 0}, "mean_difference": 0.547, "mean_absolute_difference_as_percent_of_the_mean_size": 17.5, "mean_absolute_difference_in_changes_between_members_as_percent_of_their_mean_size": 22.4}}}, {"quantity": "the change of work function, in eV", "methods_and_checks": ["Plane-wave PAW DFT in VASP 6.6.1, at 0 K with no vibrations. rev-vdW-DF2 relaxed the structures, and r²SCAN+rVV10, optB88-vdW and BEEF-vdW are single points on those. These calculations missed our marks against measured monolayers, as their changes of work function are off by 69 to 87%, mostly too negative, and their energies are unchecked. A second, harder search of 55 random layers found a packing over 0.1 eV lower for 3 of them, by up to 0.3 eV (16%). It moved their changes of work function, which depend strongly on the packing, by about 0.14 eV (12%) on average, and by up to 1.6 eV."], "members": [{"member": "R–COOH → RCOO* + H*", "rev-vdW-DF2": -0.04, "r²SCAN+rVV10": 0.05, "optB88-vdW": -0.03, "BEEF-vdW": 0.09}, {"member": "R–PO(OH)₂ → RPO₃H* + H*", "note": "Protons moved as it relaxed. In each cell the molecules have given 2 to the face, where by the equation they give 1. The values are of the relaxed structure. One of the face's Al has moved by 1.9 Å under the layer, and the values include that change of the face.", "rev-vdW-DF2": 0.24, "r²SCAN+rVV10": 0.39, "optB88-vdW": 0.25, "BEEF-vdW": 0.39}, {"member": "R–SH → RS* + H*", "rev-vdW-DF2": 0.83, "r²SCAN+rVV10": 0.99, "optB88-vdW": 0.85, "BEEF-vdW": 0.96}], "agreement": {"margin": 0.3, "all methods": {"on_each_member's_sign": {"agree": 1, "disagree": 0, "too_close_to_tell": 2}, "on_each_pair's_order": {"agree": 2, "disagree": 0, "too_close_to_tell": 1}}, "r²SCAN+rVV10 against rev-vdW-DF2": {"on_each_member's_sign": {"agree": 1, "disagree": 0, "too_close_to_tell": 2}, "on_each_pair's_order": {"agree": 2, "disagree": 0, "too_close_to_tell": 1}, "mean_difference": 0.133, "mean_absolute_difference_as_percent_of_the_mean_size": 36.0, "mean_absolute_difference_in_changes_between_members_as_percent_of_their_mean_size": 8.0}, "optB88-vdW against rev-vdW-DF2": {"on_each_member's_sign": {"agree": 1, "disagree": 0, "too_close_to_tell": 2}, "on_each_pair's_order": {"agree": 2, "disagree": 0, "too_close_to_tell": 1}, "mean_difference": 0.0133, "mean_absolute_difference_as_percent_of_the_mean_size": 3.6, "mean_absolute_difference_in_changes_between_members_as_percent_of_their_mean_size": 1.1}, "BEEF-vdW against rev-vdW-DF2": {"on_each_member's_sign": {"agree": 1, "disagree": 0, "too_close_to_tell": 2}, "on_each_pair's_order": {"agree": 2, "disagree": 0, "too_close_to_tell": 1}, "mean_difference": 0.137, "mean_absolute_difference_as_percent_of_the_mean_size": 36.9, "mean_absolute_difference_in_changes_between_members_as_percent_of_their_mean_size": 2.3}}}]}